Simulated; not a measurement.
{"formula": "FrRhF6", "space_group": "R-3", "property": "magnetic ground state among collinear orders", "method": {"name": "r²SCAN", "program": "dft", "known_error": "On insulators without a U in our tests, it told rightly whether a magnet has a net moment or is an antiferromagnet in 124 of 135, missed measured ordered moments by 0.4 μB on average, and gave an order to 9 of 22 that really have none."}, "notes": ["The moments are spins alone, and a site's is that within a sphere whose radius is about 0.4 of its atom's shortest bond. That holds only a third to three quarters of a 4d or 5d ion's spin.", "The values with spin–orbit coupling rest on a further run, with no atom moved and the spins started along c. All the others leave it out.", "Nearly all the compounds of Fr from which the hull is built are copies of like elements' compounds, so a missing competing phase is likelier than usual.", "The magnetic orders were compared without spin–orbit coupling, which is strong on Rh, and can change which is lowest."], "caution": "Some of these results are doubtful; see the notes after them.", "values": {"magnetic_order": "antiferromagnetic", "kind_of_order_is_decided_in_this_method": true, "net_moment_μB_per_formula_unit": 0.0, "site_moments_μB": {"Rh": [1.02, -1.02], "F": [0.11, -0.11]}, "with_spin_orbit": {"sizes_of_spin_moments_μB": {"Rh": 1.01}}, "without_it_on_the_same_k_points": {"sizes_of_spin_moments_μB": {"Rh": 1.02}}, "list_of_orders": [{"order": "the ground state's order (spins opposed in all of the Rh–Rh pairs at 5.30 Å)", "energy_meV_per_magnetic_atom": -2.3}, {"order": "spins opposed in 2/3 of the Rh–Rh pairs at 5.30 Å", "energy_meV_per_magnetic_atom": -1.5}, {"order": "spins opposed in half of the Rh–Rh pairs at 5.30 Å", "energy_meV_per_magnetic_atom": -1.1}, {"order": "spins opposed in 1/3 of the Rh–Rh pairs at 5.30 Å", "energy_meV_per_magnetic_atom": -0.8}, {"order": "parallel spins", "energy_meV_per_magnetic_atom": 0}]}, "structure": {"cell": {"a": 7.91, "c": 8.081}, "sites": [["Fr", "3a", 0, 0, 0], ["Rh", "3b", 0, 0, 0.5], ["F", "18f", 0.0422, 0.2114, 0.6325]], "relaxed_in": "r²SCAN", "starting_structure": "a guess, made by putting other elements into another crystal's structure, with its cell estimated from like compounds, by learned potentials and a fit to DFT's volumes"}, "ground_state": {"method": "r²SCAN", "program": "dft", "energy_above_hull_meV_per_atom": 0}, "notes_on_the_results": {"notes": ["By their coarse meshes of k-points, the list's energies can be several meV off.", "Spins are opposed in all of the Rh–Rh pairs at 5.30 Å and in none at 7.06 Å. The spins form alternating (001) layers, 2.7 Å apart.", "This is the lowest state found from six collinear starts. The list's distances and energies, per Rh, are from rougher runs with fewer k-points, on the structure relaxed from parallel spins. With the full k-points, and relaxed only where that promised a gain, this state lies 2.3 meV per Rh below parallel spins. Relaxing this order promised next to no gain, so its structure is the one to which the parallel start relaxed. The list leaves out the state without moments, which lies at +626.", "Without a U, the gap in r²SCAN of a compound with moments on an open d shell can be several times too narrow."]}}